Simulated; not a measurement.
{"what": "One Ne atom of 50 eV hits fluorinated monoclinic HfO₂(-111), with 18.3 F per nm², along the normal, as an ion from a plasma would", "aimed_at": "a point 0.1 Å from the highest Hf atom", "series": "Other records change one of the energy, the projectile, the angle, the aim and the surface.", "method": "Born–Oppenheimer dynamics on r²SCAN forces from plane-wave PAW DFT in VASP, at a cutoff of 400 eV, with the PAW files F_GW_new, Hf_sv_GW, O_GW_new and Ne_GW, the Γ point, Gaussian smearing of 0.08 eV and no dipole correction. Our script moved the atoms by velocity Verlet, with a varying time step. The slab was relaxed in r²SCAN, to forces of 0.04 eV/Å, and starts at rest, with no thermal or zero-point motion. The Ne arrives as a neutral atom with 50 eV far from the surface, and stands for an ion that has been neutralised on its way in. The atoms at the slab's back are on weak springs, with friction and a mass of at least 16 daltons, so that they take up the shock as a deep solid would. Atoms over 4.6 Å to the side of the first contact have a weaker friction, which takes up what would have spread sideways, unless the projectile has touched them or they're off their sites. Spin-polarised states are tried as atoms come loose. They're also tried every 70 steps while a bond is broken. From 97 fs on, up to 32 more trials come every four steps while a recoil of B, C, N, O, S, Se, Mo or W that has been torn from its bonds has no moment, or has come back with a high spin (when a lower one is tried), and up to 20 of them every ten steps while a bond is broken and there's no spin. A torn recoil counts as loose. If a trial's state is lower, and the atom or group that gains the moment is loose, that gets the difference back as motion, having been pulled back by too high a state. Otherwise the difference is lost. Whatever comes clear of the slab is taken out of the cell, and its energy is corrected for the rest of its way by calculating it and the slab apart. The run ends 60 fs after the last atom had 1 eV or was on its way out, or at a limit of time or steps. It goes on for up to 510 fs after the hardest collision while a halogen, or a projectile heavier than He, is driven in and most of the energy is potential, since it may then rebound. If a bond has changed, an atom other than H is over 2 Å from its place, or the slab has gained or lost an atom, it's then relaxed with its back held, which is a sudden quench.", "surface": "The slab was cut from the bulk crystal, with 3 trilayers, of which the lowest is held. Some of the top layer's O were each exchanged for two F, at places that were sought with the learned potential PET-MAD and ranked in r²SCAN+rVV10. That layer is an oxyfluoride, with about a quarter of the F below the surface. Its back has the same ending, which is held too. The cell is Hf₃₆O₄₈F₄₈, over 131 Å², and 10.8 Å thick. Here only 45 atoms count as its back, and the rest are free.", "known_errors": "This is one trajectory, and no yield or mean. The first collision changes smoothly with the aim and the energy, but what leaves and what damage stays can change wholly with a shift of a few tenths of an Å, as a real surface's vibrations would bring. The surface is undamaged, where one under a plasma is soon disordered. The electrons stay in their ground state, so an ion's neutralisation energy and any heating of the electrons are left out. Along the part of its path that lies no more than 1 Å outside the slab, Lindhard and Scharff's formula puts the projectile's loss to them at 3.1 eV (6% of its energy), which is only a rough guide for so slow an atom, and ignores the slab's gap, which should lessen it. The usual cells' sizes and frictions were tested with the learned potential NEP89 and a ZBL repulsion, on 780 impacts of Ar at 25 to 75 eV on 13 surfaces, against cells of about 800 to 1,500 atoms, which for the amorphous ones were wider but no deeper. The projectile's fate was the same in 97%, and the energy that it kept differed by a mean 0.4% of the impact's. Where either cell lost an atom off its top, both lost as many in about 70%. The counts of broken bonds differed by 28% of their mean. This sort of impact hasn't been checked against measurements.", "depths": "Depths count down from the host's top, which is the highest atom of its own elements in the slab at rest, outside any loose molecule, and are negative above that. Bonds are judged by distance.", "first_atoms_near_the_line_of_flight_in_r²SCAN": [{"atom": "F", "depth_Å": -1.78, "off_the_line_by_Å": 0.54, "bonded_to": "1 Hf", "its_shortest_bond_Å": 1.88, "Bader_charge_e": -0.63}, {"atom": "Hf", "depth_Å": 0.0, "off_the_line_by_Å": 0.1, "bonded_to": "3 O and 5 F", "its_shortest_bond_Å": 1.88, "Bader_charge_e": 2.75}, {"atom": "F", "depth_Å": 0.72, "off_the_line_by_Å": 1.97, "bonded_to": "3 Hf", "its_shortest_bond_Å": 2.18, "Bader_charge_e": -0.79}, {"atom": "O", "depth_Å": 1.71, "off_the_line_by_Å": 1.31, "bonded_to": "3 Hf", "its_shortest_bond_Å": 2.05, "Bader_charge_e": -1.29}], "the_trajectory_in_r²SCAN": {"fs": 281, "steps": 156, "the_projectile's_greatest_depth_Å": -1.35, "its_closest_approaches_Å": {"F": 1.14, "Hf": 2.02, "O": 1.58}, "falls_to_a_lower_electronic_state": ["0.02 eV at 63 fs, of which 0.01 went back into motion"], "what_came_clear": [{"what": "F", "through": "the top", "clear_after_fs": 93, "from_depths_Å": [-1.0], "kinetic_energy_far_away_eV": 3.68, "degrees_from_the_normal": 49, "cost_of_the_rest_of_its_way_when_taken_out_eV": 0.71}, {"what": "Ne", "through": "the top", "clear_after_fs": 101, "kinetic_energy_far_away_eV": 10.15, "degrees_from_the_normal": 58, "turned_by_degrees": 122, "cost_of_the_rest_of_its_way_when_taken_out_eV": 0.0}], "greatest_kinetic_energy_of_one_of_the_slab's_atoms_eV": {"O": {"in_the_trajectory": 4.15, "from_a_head-on_collision_of_two_free_atoms": 49.33}, "Hf": {"in_the_trajectory": 0.9, "from_a_head-on_collision_of_two_free_atoms": 18.25}, "F": {"in_the_trajectory": 28.54, "from_a_head-on_collision_of_two_free_atoms": 49.95}}, "where_the_energy_is_at_the_end_eV": {"the_motion_of_all_that_left": 13.83, "the_motion_of_all_that_stayed": 9.75, "potential_energy": 17.02, "taken_up_by_friction": 9.8, "lost_in_changes_of_electronic_state": 0.0, "lost_by_the_total's_error": -0.39}, "some_steps": {"columns": ["fs", "the projectile's depth, Å", "its kinetic energy, eV", "its nearest atom, Å", "the slab's kinetic energy, eV", "the potential energy, eV"], "rows": [[0.6, -4.5, 49.99, "F 2.77", 0.0, 0.01], [3.6, -3.85, 49.77, "F 2.14", 0.0, 0.23], [6.6, -3.2, 46.08, "F 1.53", 0.09, 3.77], [10.0, -2.58, 22.93, "F 1.14", 7.41, 19.84], [15.1, -2.1, 16.03, "F 1.85", 28.68, 5.19], [20.7, -1.73, 15.34, "Hf 2.02", 22.14, 12.5], [26.0, -1.46, 12.53, "O 1.66", 20.92, 16.48], [46.9, -1.69, 10.1, "F 2.05", 19.15, 20.72], [66.9, -2.45, 10.0, "F 2.24", 18.85, 20.55], [80.2, -3.09, 10.01, "F 2.30", 16.58, 22.32], [100.0, -4.12, 10.15, "F 3.15", 11.96, 22.41], [141.0, null, null, null, 11.6, 20.93], [263.6, null, null, null, 10.19, 17.27]]}}, "the_hardest_collision": {"about": "The step with the greatest force on the projectile, before anything had left. Its potential energy counts from the slab at rest and the projectile far away, and is a single point in each method on r²SCAN's structures.", "fs": 10.0, "depth_Å": -2.58, "nearest_atom": "F", "distance_Å": 1.14, "r²SCAN_force_eV_per_Å": 71.1, "the_projectile's_kinetic_energy_eV": 22.93, "potential_energy_eV": {"r²SCAN": 19.84, "r²SCAN+rVV10": 19.75, "PBEsol": 18.89, "RPBE": 19.89, "HSE06": 19.74}, "the_methods'_spread": "1.00 eV, which is 2% of the impact's energy"}, "afterwards": {"about": "The slab was relaxed in r²SCAN to forces of 0.07 eV/Å, which can leave a few tenths of an eV of strain. The lasting energy is that of this slab, and of each atom or group that was taken out, relaxed and at rest, over the untouched slab's and the free projectile's. The other methods' are single points on r²SCAN's structures.", "lasting_energy_eV (negative is downhill)": {"r²SCAN": 8.17, "r²SCAN+rVV10": 8.31, "PBEsol": 8.38, "RPBE": 7.33}, "methods_on_its_sign": "they agree", "starting_places_with_no_like_atom_within_1_Å": "2 F", "net_moment_before_and_after_μB": [0.0, 1.0], "the_furthest_moves_of_over_1_Å": ["F from 0.24 0.48 1.78 to 1.42 1.67 -0.16", "F from 1.21 1.55 -0.72 to 1.23 0.53 -2.20"]}, "starting_structure": {"about": "36 atoms at and beneath the first contact, relaxed in r²SCAN. All places are in Cartesian Å, with x and y from the aim, and z from the host's top. The line of flight crosses x = y = 0 at z = 0.00.", "cell": [[11.87, 0.0, 0.0], [-4.945, 11.033, 0.0], [0.0, 0.0, 24.8]], "r²SCAN_gap_on_these_k-points_eV": 5.22, "atoms": ["F 0.24 0.48 1.78", "F 3.10 1.10 1.19", "F -3.17 -2.58 1.19", "F 1.48 3.19 0.96", "F 0.81 -4.17 0.96", "F -2.21 0.02 0.89", "F 1.67 -1.21 0.64", "F -3.94 2.47 0.64", "F -1.04 2.16 0.33", "Hf -0.09 -0.03 0.00", "O -0.93 -1.87 -0.09", "Hf -3.02 -1.43 -0.29", "Hf 3.25 2.25 -0.29", "Hf 0.15 3.62 -0.48", "Hf -0.51 -3.74 -0.48", "F 1.21 1.55 -0.72", "Hf 2.80 -1.57 -0.98", "Hf -2.80 2.10 -0.98", "F 1.49 -3.29 -1.08", "F -4.12 0.39 -1.08", "F 2.15 4.07 -1.09", "O 3.69 0.29 -1.21", "O -2.58 -3.39 -1.21", "O -1.92 3.96 -1.21", "O -1.66 0.37 -1.43", "O 1.05 -0.79 -1.71", "O 0.15 3.21 -2.42", "O -3.30 -1.43 -2.73", "O 2.96 2.24 -2.73", "O -2.52 2.19 -3.08", "O 3.09 -1.49 -3.08", "O -0.92 -1.66 -3.54", "Hf -2.02 0.13 -3.55", "Hf 1.03 -1.03 -3.77", "O -0.07 0.76 -3.78", "Hf 1.22 2.31 -3.97"]}, "run_times": ["r²SCAN relaxation in VASP (132 atoms): 1,731 s on 32 vCPUs (AMD EPYC).", "single points of a free atom or molecule in VASP, in several spin states (r²SCAN), 2 runs (1 atoms): 35 to 80 s each on 16 vCPUs (AMD EPYC).", "a leg of a r²SCAN trajectory in VASP, 7 runs (133 atoms): 4,773 to 10,998 s each on 32 vCPUs (AMD EPYC).", "r²SCAN relaxation in VASP, after an impact (131 atoms): 4,526 s on 32 vCPUs (Intel Xeon).", "single points in VASP (r²SCAN, r²SCAN+rVV10, PBEsol, RPBE), 3 runs (131 to 133 atoms): 383 to 855 s each on 32 vCPUs (AMD EPYC, Intel Xeon).", "single points of a free atom or molecule in VASP, in several spin states (r²SCAN, r²SCAN+rVV10, PBEsol, RPBE), 2 runs (1 atoms): 72 to 267 s each on 16 vCPUs (AMD EPYC).", "r²SCAN single point in VASP, with Bader's charges by critic2 (132 atoms): 262 s on 32 vCPUs (AMD EPYC).", "single points in VASP (r²SCAN, HSE06), 2 runs (132 to 133 atoms): 2,343 to 2,542 s each on 32 vCPUs (AMD EPYC).", "single points of a free atom or molecule in VASP, in several spin states (r²SCAN, HSE06) (1 atoms): 44 s on 16 vCPUs (AMD EPYC)."]}